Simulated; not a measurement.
{"series": "Pairs of F on a site of O with a defect on a site of Zr in monoclinic ZrO2, at the charge -1", "what_changes": "the partner", "about": "These values are gathered from the members' own records, and the series may have further members that aren't given here. A pair of members is compared in the methods that have both. The methods disagree on it if two put it in opposite orders, each by more than any stated margin, and it's otherwise too close to tell if one is within that margin. Signs are counted likewise. A percentage is null where the mean size is within the margin. Agreement between methods doesn't show that they're right.", "quantities": [{"quantity": "the relaxation volume with the Fermi level tied to the valence band's edge, in Å³", "methods_and_checks": ["Plane-wave PAW DFT, from supercells' stresses, with each method on its own lattice. Against measurements, and as a share of their mean size, HSE06 missed the volumes of 12 dopants in Si, Ge, GaAs and diamond by 20% on average, the pressure shifts of 16 levels in Si, Ge, GaAs and InP by 19%, and the traceless dipoles of 6 defects in Si and diamond by 26%, with every clear sign right. Most of those levels' shifts are largely the band's own. No other host was checked, and so no oxide or nitride."], "members": [{"member": "Ca on a site of Zr", "HSE06": 7.1, "DD-r²SCAN": 8.2, "r²SCAN": 8.1}, {"member": "Ge on a site of Zr", "HSE06": 7.5, "DD-r²SCAN": 9.6, "r²SCAN": 9.2}, {"member": "Mg on a site of Zr", "HSE06": -0.2, "DD-r²SCAN": 1.1, "r²SCAN": 0.9}, {"member": "Si on a site of Zr", "HSE06": 7.7, "DD-r²SCAN": 10.2, "r²SCAN": 9.8}, {"member": "Sr on a site of Zr", "HSE06": 12.6, "DD-r²SCAN": 13.4, "r²SCAN": 13.6}, {"member": "Ti on a site of Zr", "HSE06": 0.5, "DD-r²SCAN": 1.6, "r²SCAN": 0.6}, {"member": "Y on a site of Zr", "HSE06": 8.0, "DD-r²SCAN": 10.1, "HSEsol": 10.2}], "agreement": {"margin": 0.7, "all methods": {"on_each_member's_sign": {"agree": 5, "disagree": 0, "too_close_to_tell": 2}, "on_each_pair's_order": {"agree": 15, "disagree": 0, "too_close_to_tell": 6}}, "DD-r²SCAN against HSE06": {"on_each_member's_sign": {"agree": 5, "disagree": 0, "too_close_to_tell": 2}, "on_each_pair's_order": {"agree": 15, "disagree": 0, "too_close_to_tell": 6}, "mean_difference": 1.57, "mean_absolute_difference_as_percent_of_the_mean_size": 25.2, "mean_absolute_difference_in_changes_between_members_as_percent_of_their_mean_size": 15.0}, "r²SCAN against HSE06": {"on_each_member's_sign": {"agree": 4, "disagree": 0, "too_close_to_tell": 2}, "on_each_pair's_order": {"agree": 11, "disagree": 0, "too_close_to_tell": 4}, "mean_difference": 1.17, "mean_absolute_difference_as_percent_of_the_mean_size": 19.7, "mean_absolute_difference_in_changes_between_members_as_percent_of_their_mean_size": 14.2}}}]}